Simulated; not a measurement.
{"material": "amorphous Si₈₂Al₁₁Ti₇ oxide", "family": "silicate, aluminate and oxynitride glasses", "design": {"Al": 11, "Mg": 0, "Sr": 0, "La": 0, "Y": 0, "Sc": 0, "Ta": 0, "Ti": 7, "nitrogen": 0}, "nominal_atomic_percent": {"Si": 27.84, "Al": 3.73, "Ti": 2.38, "O": 66.04}, "method": "One small cell of this glass, which a learned potential quenched from the melt. r²SCAN in the DFT code relaxed the atoms without spin, in a cell whose volume the potential had set, and HSE06 was run on the result. A gap lies between a cell's highest filled and lowest empty levels at Γ, so tail and defect states count. The formation energy is from the elements' crystals and O₂ and N₂ molecules, with no correction. The quench is many orders of magnitude faster than any real melt's, and the glass has no hydrogen or pores, so a deposited film may be denser or lighter. This composition may crystallise or unmix when it is really melted.", "check_against_measurements": "None of these values has been checked against measurements.", "atoms_in_the_cell": {"Al": 4, "O": 54, "Si": 22, "Ti": 2}, "shows_crystalline_order": false, "formation_energy_ev_per_atom": -2.893, "r2scan_gap_ev": 4.06, "hse06_gap_ev": 5.417, "relaxation": {"converged": true, "steps": 7, "energy_change_ev": -0.135, "largest_force_left_ev_per_angstrom": 0.039}, "structure_from_the_learned_potential": {"cubic_cell_side_angstrom": 10.728, "positions_angstrom": {"Al": [[2.178, 1.971, 2.317], [3.057, 5.425, 9.027], [1.197, 9.342, 5.596], [3.956, 2.477, 0.03]], "O": [[0.845, 2.945, 2.87], [10.629, 0.58, 10.466], [10.057, 8.748, 9.62], [1.316, 0.226, 2.54], [4.864, 7.882, 6.311], [6.292, 1.207, 8.766], [2.131, 10.069, 0.076], [4.683, 7.171, 3.806], [1.298, 4.671, 1.023], [6.801, 6.717, 7.761], [9.528, 0.292, 2.045], [3.439, 3.204, 1.911], [6.051, 10.59, 0.348], [0.652, 8.73, 7.126], [10.058, 2.764, 0.812], [1.809, 4.588, 8.163], [9.944, 1.369, 4.346], [9.892, 6.434, 4.033], [7.503, 6.294, 2.997], [0.039, 9.647, 4.308], [5.889, 5.583, 5.648], [2.66, 8.654, 5.012], [9.335, 3.953, 4.806], [0.707, 4.923, 5.8], [2.534, 2.94, 6.175], [8.049, 2.641, 2.813], [8.936, 6.475, 9.248], [8.129, 1.326, 10.674], [5.656, 1.327, 3.187], [3.841, 1.348, 9.434], [8.779, 8.39, 7.402], [3.307, 1.221, 4.345], [2.668, 6.735, 10.158], [0.199, 2.608, 7.138], [3.499, 4.195, 10.34], [2.456, 8.3, 1.81], [4.189, 0.885, 6.872], [1.562, 0.93, 8.631], [9.095, 5.902, 6.575], [4.969, 9.72, 8.68], [4.902, 9.746, 4.353], [4.347, 5.812, 7.932], [5.765, 4.007, 3.413], [3.683, 0.008, 2.15], [2.168, 1.807, 0.484], [4.715, 8.03, 0.491], [7.324, 2.292, 5.021], [7.5, 8.357, 10.34], [5.678, 2.456, 0.345], [9.659, 4.876, 2.075], [3.567, 5.914, 1.705], [1.563, 0.47, 6.164], [9.319, 7.274, 1.215], [10.0, 0.051, 7.658]], "Si": [[1.477, 0.705, 10.21], [10.491, 0.169, 3.356], [8.995, 7.7, 10.366], [4.225, 8.327, 4.883], [9.09, 6.293, 2.561], [2.911, 4.562, 1.139], [10.095, 9.144, 8.005], [4.478, 0.327, 3.553], [2.367, 9.889, 1.652], [8.406, 6.827, 7.723], [6.56, 2.604, 3.559], [3.314, 7.272, 0.801], [8.802, 2.537, 4.301], [9.533, 1.251, 0.689], [0.088, 3.833, 1.732], [2.974, 1.415, 5.951], [4.801, 0.603, 8.391], [9.946, 5.363, 5.292], [1.31, 3.829, 6.857], [6.55, 1.29, 10.409], [5.412, 6.475, 6.947], [0.518, 1.048, 7.417]], "Ti": [[5.924, 5.798, 3.848], [5.82, 9.055, 10.203]]}}, "structure_relaxed_by_dft": {"cubic_cell_side_angstrom": 10.728, "positions_angstrom": {"Al": [[2.148, 2.002, 2.282], [3.066, 5.439, 8.992], [1.199, 9.33, 5.578], [3.956, 2.492, 10.725]], "O": [[0.823, 2.953, 2.87], [10.617, 0.539, 10.503], [10.103, 8.709, 9.601], [1.319, 0.26, 2.538], [4.832, 7.888, 6.319], [6.31, 1.211, 8.759], [2.154, 10.08, 0.083], [4.694, 7.147, 3.835], [1.289, 4.678, 1.026], [6.788, 6.762, 7.79], [9.506, 0.325, 2.073], [3.422, 3.219, 1.894], [6.021, 10.6, 0.32], [0.657, 8.691, 7.097], [10.074, 2.763, 0.78], [1.817, 4.569, 8.15], [9.914, 1.384, 4.371], [9.895, 6.435, 4.043], [7.515, 6.286, 3.006], [0.031, 9.672, 4.302], [5.985, 5.654, 5.633], [2.677, 8.704, 4.962], [9.28, 3.967, 4.802], [0.679, 4.907, 5.812], [2.543, 2.926, 6.182], [8.024, 2.638, 2.826], [8.935, 6.462, 9.254], [8.116, 1.319, 10.69], [5.667, 1.311, 3.185], [3.866, 1.329, 9.433], [8.786, 8.372, 7.408], [3.339, 1.185, 4.379], [2.683, 6.76, 10.119], [0.198, 2.595, 7.14], [3.492, 4.212, 10.328], [2.437, 8.298, 1.803], [4.198, 0.848, 6.88], [1.545, 0.926, 8.648], [9.067, 5.902, 6.578], [5.015, 9.705, 8.692], [4.961, 9.72, 4.339], [4.356, 5.793, 7.885], [5.732, 3.989, 3.461], [3.696, 0.002, 2.163], [2.144, 1.845, 0.455], [4.711, 8.056, 0.507], [7.296, 2.287, 5.037], [7.548, 8.392, 10.316], [5.673, 2.462, 0.343], [9.642, 4.861, 2.09], [3.554, 5.931, 1.676], [1.558, 0.464, 6.183], [9.328, 7.262, 1.217], [10.004, 0.024, 7.661]], "Si": [[1.462, 0.7, 10.228], [10.47, 0.203, 3.371], [9.013, 7.692, 10.359], [4.24, 8.326, 4.875], [9.09, 6.29, 2.571], [2.901, 4.576, 1.115], [10.105, 9.113, 7.99], [4.5, 0.304, 3.564], [2.374, 9.896, 1.667], [8.398, 6.821, 7.738], [6.546, 2.603, 3.576], [3.311, 7.293, 0.774], [8.763, 2.541, 4.32], [9.515, 1.256, 0.703], [0.076, 3.836, 1.721], [2.981, 1.394, 5.973], [4.831, 0.579, 8.397], [9.92, 5.359, 5.303], [1.306, 3.816, 6.854], [6.542, 1.3, 10.397], [5.43, 6.5, 6.945], [0.504, 1.036, 7.432]], "Ti": [[5.944, 5.787, 3.853], [5.842, 9.046, 10.215]]}}, "run_times": ["a learned potential's quench at 7 K/ps in LAMMPS, 4 melts to a run, 4 runs (398 to 400 atoms): 2,998 to 4,522 s each on 4 vCPUs (AMD EPYC, Intel Xeon).", "a learned potential's quench of 6 small cells in LAMMPS (80 atoms): 179 s on 4 vCPUs (AMD EPYC).", "r²SCAN relaxation, 6 runs (80 to 82 atoms): 19 to 108 s each on 16 vCPUs (AMD EPYC, Intel Xeon).", "r²SCAN single point, 6 runs (80 to 82 atoms): 6 to 14 s each on 16 vCPUs (AMD EPYC, Intel Xeon).", "HSE06 single point, 6 runs (80 to 82 atoms): 23 to 38 s each on 16 vCPUs (Intel Xeon)."]}